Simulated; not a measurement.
{"formula": "BaAl2P2", "space_group": "P2_1/c", "property": "orbital make-up of the electronic states", "method": {"name": "r²SCAN, with Löwdin's projections of the states", "program": "our DFT code", "known_error": "In our tests on 61 crystals, our DFT code and VASP agreed within 0.05 eV on a centre and 1 point on a share nine times in ten, but another choice of orbitals often changes a share by 10 to 60% of itself, and typically moves a centre by 0.1 eV, or by 0.3 for an early metal's d and 0.7 for a metal's p."}, "notes": ["Our DFT code projects the states on free atoms' orbitals, made orthogonal by Löwdin's method, and our own script averages over energy, so counts and shares are approximate.", "A shell's centre is the mean energy of the middle 80% of its filled states, over all its element's atoms, and its marks are the means around their 10% and 90% points. Its count includes its share of the bonds, so a formally empty shell has one too.", "Energies are from the valence-band top, and states are counted down to −17 eV. A shell may have gaps between its marks, so its centre is a mean and needn't be a level. Weight in a distant band can pull a mark far out, and the centre too.", "The shares of the highest filled and the lowest empty state are means over any states that are degenerate with them. Those within 0.3 eV can differ, since a flatter band nearby can outweigh that state.", "The rest of the states lies in shells that aren't named, such as most elements' outer s, or in no orbital, as between the atoms. Most metals' empty p shells aren't projected on, so their neighbours' counts and shares take in part of that weight.", "The empty d shell of Ba is projected on for the shares, and not for the counts.", "The d shell of Ba is wide enough to take in part of the neighbours' states, so its weight in the filled states can be too high.", "These states are calculated without spin–orbit coupling, which would split Ba 5p.", "The remaining notes are on the crystal's structure and ground state.", "The gap in r²SCAN is typically 20 to 30% too narrow, by our tests."], "caution": "The crystal's structure or ground state is in some doubt; see the notes after the results.", "values": {"filled_shells": {"Ba 5p": {"electrons_per_atom": 6.0, "centre_eV": -13.6, "lower_mark_eV": -13.8, "upper_mark_eV": -12.8}, "Al 3p": {"electrons_per_atom": 1.9, "centre_eV": null, "lower_mark_eV": null, "upper_mark_eV": -0.7}, "P 3p": {"electrons_per_atom": 4.3, "centre_eV": -2.68, "lower_mark_eV": -5.2, "upper_mark_eV": -1.0}}, "shares_within_0.3_eV_of_the_valence_band_top_percent": {"P 3p": 45, "Al 3p": 33, "Ba 5d": 10, "the rest": 12}, "shares_within_0.3_eV_of_the_conduction_band_bottom_percent": {"Ba 5d": 44, "Al 3p": 26, "P 3p": 9, "the rest": 21}, "shares_of_the_highest_filled_state_percent": {"P 3p": 43, "Al 3p": 35, "Ba 5d": 9, "the rest": 13}, "shares_of_the_lowest_empty_state_percent": {"Al 3p": 44, "Ba 5d": 20, "P 3p": 6, "the rest": 30}}, "structure": {"cell": {"a": 7.476, "b": 9.712, "c": 7.412, "beta": 115.18}, "sites": [["Ba", "4e", 0.0818, 0.0985, 0.2741], ["Al", "4e", 0.4373, 0.7131, 0.8788], ["Al", "4e", 0.4428, 0.0057, 0.769], ["P", "4e", 0.2388, 0.6797, 0.0613], ["P", "4e", 0.298, 0.1179, 0.9655]], "relaxed_in": "r²SCAN", "starting_structure": "a guess, made by putting other elements into another crystal's structure, and relaxing or resizing it with learned potentials"}, "ground_state": {"method": "r²SCAN", "program": "our DFT code", "energy_above_hull_meV_per_atom": 19, "magnetic_order": "none"}, "notes_on_the_results": {"notes": ["Part of Al 3p lies far down, among the s bands, which pull its lower mark down to −10.9 eV, and can pull its centre too, which comes out at −4.32 eV, so neither is given as a value.", "The highest energy at which Ba 5p holds most of the states is −13.36 eV, and the next band begins 1.40 eV above that.", "The remaining notes are on the crystal's structure and ground state.", "Learned potentials relaxed some other structures of this formula and put them higher, and DFT didn't calculate them, so one may still be lower."]}, "run_times": {"this_property": ["Our DFT code, r²SCAN single point with density of states, 2 runs (20 atoms, 48 k-points, 432-point k-mesh for the density of states): 44 s to 2.5 min each on 16 vCPUs.", "Of these, the runs added for the analysis of the shells (methods run: r²SCAN) used 39 vCPU-minutes.", "Of these, the runs added for the analysis of the band edges (methods run: r²SCAN) used 12 vCPU-minutes.", "A calculation may also rest on runs that weren't added for it."]}}